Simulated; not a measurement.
{"series": "Single impacts of Ar at 50 eV on α-quartz SiO₂(0001) with 9.7 geminal silanols per nm², after adding 5.6 HF per nm², along the normal", "what_changes": "the aim", "about": "These values are gathered from the members' own records, and the series may have further members that aren't given here. A pair of members is compared in the methods that have both. The methods disagree on it if two put it in opposite orders, each by more than any stated margin, and it's otherwise too close to tell if one is within that margin. Signs are counted likewise. A percentage is null where the mean size is within the margin. Agreement between methods doesn't show that they're right.", "quantities": [{"quantity": "the projectile's greatest depth beneath the host's highest atom, in Å", "methods_and_checks": ["Each value is from one trajectory of a neutral atom into a slab at rest, by Born–Oppenheimer dynamics in VASP in the functional that is named. It hasn't been checked against measurements."], "members": [{"member": "a point 0.1 Å from the highest Si atom", "note": "Its own record lists a doubt.", "r²SCAN": -0.73}, {"member": "point 1 of an evenly scattered sequence", "note": "Its own record lists a doubt.", "r²SCAN": 2.57}]}, {"quantity": "the greatest kinetic energy of any of the slab's atoms, in eV", "methods_and_checks": ["Each value is from one trajectory of a neutral atom into a slab at rest, by Born–Oppenheimer dynamics in VASP in the functional that is named. It hasn't been checked against measurements."], "members": [{"member": "a point 0.1 Å from the highest Si atom", "note": "Its own record lists a doubt.", "r²SCAN": 21.19}, {"member": "point 1 of an evenly scattered sequence", "note": "Its own record lists a doubt.", "r²SCAN": 30.94}]}, {"quantity": "the potential energy at the step with the greatest force on the projectile, in eV", "methods_and_checks": ["Single points in VASP on structures from one r²SCAN trajectory for each member, counted from the slab at rest and the projectile far away. All the methods share those structures, and what an impact leaves is partly chance, so their agreement doesn't make a jump between members a trend. No such energy has been checked against a measurement."], "members": [{"member": "a point 0.1 Å from the highest Si atom", "note": "Its own record lists a doubt.", "r²SCAN": 13.2, "r²SCAN+rVV10": 13.1, "PBEsol": 12.38, "RPBE": 13.34, "HSE06": 13.26}, {"member": "point 1 of an evenly scattered sequence", "note": "Its own record lists a doubt.", "r²SCAN": 17.69, "r²SCAN+rVV10": 17.53, "PBEsol": 16.83, "RPBE": 17.99}], "agreement": {"margin": 0.2, "all methods": {"on_each_member's_sign": {"agree": 2, "disagree": 0}, "on_each_pair's_order": {"agree": 1, "disagree": 0}}, "r²SCAN+rVV10 against r²SCAN": {"on_each_member's_sign": {"agree": 2, "disagree": 0}, "on_each_pair's_order": {"agree": 1, "disagree": 0}, "mean_difference": -0.13, "mean_absolute_difference_as_percent_of_the_mean_size": 0.8, "mean_absolute_difference_in_changes_between_members_as_percent_of_their_mean_size": 1.3}, "PBEsol against r²SCAN": {"on_each_member's_sign": {"agree": 2, "disagree": 0}, "on_each_pair's_order": {"agree": 1, "disagree": 0}, "mean_difference": -0.84, "mean_absolute_difference_as_percent_of_the_mean_size": 5.4, "mean_absolute_difference_in_changes_between_members_as_percent_of_their_mean_size": 0.9}, "RPBE against r²SCAN": {"on_each_member's_sign": {"agree": 2, "disagree": 0}, "on_each_pair's_order": {"agree": 1, "disagree": 0}, "mean_difference": 0.22, "mean_absolute_difference_as_percent_of_the_mean_size": 1.4, "mean_absolute_difference_in_changes_between_members_as_percent_of_their_mean_size": 3.6}}}, {"quantity": "the lasting energy of the relaxed slab and of all that left it, in eV", "methods_and_checks": ["Single points in VASP on structures from one r²SCAN trajectory for each member, counted from the slab at rest and the projectile far away. All the methods share those structures, and what an impact leaves is partly chance, so their agreement doesn't make a jump between members a trend. No such energy has been checked against a measurement. The periodic cells are small, which can change what leaves and the damage. Such cells were tested against much larger ones with Ar, on a learned potential. Where either cell lost an atom off its top, both lost as many in about 70%. The counts of broken bonds differed by 28% of their mean. Bonds are judged by distance."], "members": [{"member": "a point 0.1 Å from the highest Si atom", "note": "Its own record lists a doubt.", "r²SCAN": 2.17, "r²SCAN+rVV10": 2.53, "PBEsol": 2.43, "RPBE": 0.81}, {"member": "point 1 of an evenly scattered sequence", "note": "Its own record lists a doubt.", "r²SCAN": 10.99, "r²SCAN+rVV10": 11.02, "PBEsol": 9.82, "RPBE": 10.03}], "agreement": {"margin": 0.3, "all methods": {"on_each_member's_sign": {"agree": 2, "disagree": 0}, "on_each_pair's_order": {"agree": 1, "disagree": 0}}, "r²SCAN+rVV10 against r²SCAN": {"on_each_member's_sign": {"agree": 2, "disagree": 0}, "on_each_pair's_order": {"agree": 1, "disagree": 0}, "mean_difference": 0.195, "mean_absolute_difference_as_percent_of_the_mean_size": 3.0, "mean_absolute_difference_in_changes_between_members_as_percent_of_their_mean_size": 3.7}, "PBEsol against r²SCAN": {"on_each_member's_sign": {"agree": 2, "disagree": 0}, "on_each_pair's_order": {"agree": 1, "disagree": 0}, "mean_difference": -0.455, "mean_absolute_difference_as_percent_of_the_mean_size": 10.9, "mean_absolute_difference_in_changes_between_members_as_percent_of_their_mean_size": 16.2}, "RPBE against r²SCAN": {"on_each_member's_sign": {"agree": 2, "disagree": 0}, "on_each_pair's_order": {"agree": 1, "disagree": 0}, "mean_difference": -1.16, "mean_absolute_difference_as_percent_of_the_mean_size": 17.6, "mean_absolute_difference_in_changes_between_members_as_percent_of_their_mean_size": 4.5}}}]}